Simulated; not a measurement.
{"material": "Pnma CaSc₂O₄(001) on P-3m1 HfSe₂(0001)", "family": "junctions of semiconductors and insulators", "design": {"substrate": "HfSe2", "film": "CaSc2O4", "fit": 1}, "method": "One abrupt interface between two stoichiometric slabs in vacuum, at 0 K, with the film strained to the substrate. Indices are on the axes of each space group's standard setting. Each crystal was relaxed beforehand in r²SCAN+rVV10 in VASP. The learned potential PET-MAD ranked its faces and endings, and with D3 chose the arrangement, and but for magnetic metals and some other magnets set the film's thinning and inner displacements and each slab's far face, which DFT holds as they are. r²SCAN+rVV10 in our DFT code (PAW, 480 eV, dipole correction) relaxed up to 6 Å on each side of the interface, and the same atoms of each slab alone, for up to three pairs of endings. The values are those of the pair with the highest work of separation less the cost of its two cuts, which is the potential's less what the bare slabs gain in DFT. Band edges are those of the unstrained bulk crystals in HSE06, plus any spin–orbit shift from r²SCAN in VASP, lined up by the atoms' potentials in each slab's middle, and followed to the interface along any field there.", "check_against_measurements": {"summary": "The valence offsets were compared with published measurements on 103 pairs, whatever face was measured, and the conduction offsets on 40, many of them derived from measured gaps. They were 0.91 and 0.93 eV off (root mean square). Half of the valence offsets were within 0.38 eV, but 19 missed by over 1 eV, and the worst by 3.9 eV. Sorted afterwards, those with a face that is said to be made neutral by a partly filled plane, or with a warning of a field, did no better than predicting no change, and those with a gap of over 6 eV were about 1.2 eV off. The work and the dipole are unchecked. About a fifth of the library was added after this comparison: most of its magnets, ordered alloys and semimetals, every crystal of over 24 atoms, and those with Pr, Nd or a noble gas.", "properties": {"valence offset": {"bar": "missed, with a mean error in a change of 0.92 eV, against a bar of 0.35 and 1.76 for predicting no change", "least_change_taken_as_resolved": "0.95 eV"}, "conduction offset": {"bar": "missed, with a mean error in a change of 0.70 eV, against a bar of 0.35 and 1.42 for predicting no change", "least_change_taken_as_resolved": "0.95 eV"}}}, "warnings": ["Only those faces of CaSc₂O₄ that have small cells were tried, so it may have one of lower energy.", "Nothing tests how far the two crystals would react in time, or whether this interface could be grown. Other faces, endings or oxygen contents can give very different values."], "substrate": {"formula": "HfSe2", "space_group": "P-3m1", "lattice_lengths_A": [3.755, 3.755, 6.19], "face": "(0001)", "cells_in_the_ending": 1, "outer_planes_before_relaxing": "Se, Hf at 1.6 Å", "on_the_relaxed_bare_face": "each element's outermost atom lies at a depth of 0.0 Å for Se and 1.6 Å for Hf", "hse06_gap_eV": 1.0, "r2scan_rvv10_gap_without_spin_orbit_coupling_eV": 0.78, "spin_orbit_coupling_included": true, "bare_ionisation_energy_eV": 5.87, "bare_electron_affinity_eV": 4.87}, "film": {"formula": "CaSc2O4", "space_group": "Pnma", "lattice_lengths_A": [9.422, 3.139, 11.103], "face": "(001)", "cells_in_the_ending": 1, "outer_planes_before_relaxing": "O, CaO at 0.6 Å, Sc₂ at 1.2 Å, O at 1.6 Å", "on_the_relaxed_bare_face": "each element's outermost atom lies at a depth of 0.0 Å for O, 0.8 Å for Ca and 0.9 Å for Sc", "note": "The lattice lengths are the unstrained crystal's, and the bare levels the strained film's.", "hse06_gap_eV": 5.2, "r2scan_rvv10_gap_without_spin_orbit_coupling_eV": 3.99, "spin_orbit_coupling_included": false, "bare_ionisation_energy_eV": 6.73, "bare_electron_affinity_eV": 1.53}, "fit": "2 cells of CaSc₂O₄(001) on 5 of HfSe₂(0001), with [010] along [1-100], in 61.0 Å² and 172 atoms; the film is strained by +3.6% and −0.4% in the plane and −0.9% along its normal", "values": {"valence_offset_eV": -0.98, "conduction_offset_eV": 3.22, "work_of_separation_J_per_m2": 0.39, "shortest_distance_across_A": 2.9, "interface_dipole_eV": -0.12, "alignment": "straddling (type I), with the lower conduction edge in HfSe₂ and the higher valence edge in HfSe₂"}, "standard_errors": {}, "definitions": {"valence_offset_eV": "The film's valence edge less the substrate's.", "conduction_offset_eV": "The film's conduction edge less the substrate's.", "work_of_separation_J_per_m2": "The energy to part the interface into two relaxed slabs, with the film still strained.", "shortest_distance_across_A": "The shortest distance between an atom of the substrate and one of the film.", "interface_dipole_eV": "How far joining raises the film's levels against the substrate's, from where a common vacuum level puts them."}, "search": ["the learned potential PET-MAD, with D3's dispersion, relaxed 32 placings, and has a work of separation of 0.61 J/m² for this one", "HfSe₂ ends, before relaxing and in one cell of its face, in Se, Hf at 1.6 Å", "CaSc₂O₄ ends, before relaxing and in one cell of its face, in O, CaO at 0.6 Å, Sc₂ at 1.2 Å, O at 1.6 Å"], "other_endings": [], "bonding": "shortest distance across 2.90 Å (O–Se, the film's atom first); contacts within 1.17 times their covalent radii and 0.7 Å of both atoms' shortest: Ca–Se 1.6 per nm² at 3.43 Å", "structure": {"cell_A": [[0.0, 6.503, 0.0], [-9.387, -3.252, 0.0], [0.0, 0.0, 60.48]], "symbols": "Se Hf Se Se Hf Se Se Hf Se Se Hf Se Se Hf Se Se Hf Se Se Hf Se Se Hf Se Se Hf Se Se Hf Se Se Hf Se Se Hf Se Se Hf Se Se Hf Se Se Hf Se Se Hf Se Se Hf Se Se Hf Se Se Hf Se Se Hf Se O O Ca Sc Sc O O O O Sc Sc Ca O O O O Ca Sc Sc O O O O Sc Sc Ca O O O O Ca Sc Sc O O O O Sc Sc Ca O O O O Ca Sc Sc O O O O Sc Sc Ca O O O O Ca Sc Sc O O O O Sc Sc Ca O O O O Ca Sc Sc O O O O Sc Sc Ca O O O O Ca Sc Sc O O O O Sc Sc Ca O O O O Ca Sc Sc O O O O Sc Sc Ca O O", "substrate_atoms": 60, "positions_from_the_learned_potential_A": [[-5.63, 1.08, 7.82], [-7.51, -0.01, 9.37], [-7.51, 2.17, 10.92], [-5.63, 1.08, 14.03], [-7.51, 0.0, 15.58], [-7.51, 2.17, 17.14], [-5.63, 1.08, 20.22], [-7.51, 0.0, 21.77], [-7.51, 2.17, 23.33], [-5.64, 1.08, 26.4], [-7.48, -0.0, 27.98], [-7.48, 2.17, 29.54], [-1.88, 1.08, 7.82], [-3.76, -0.01, 9.37], [-3.76, 2.17, 10.92], [-1.88, 1.08, 14.03], [-3.75, 0.0, 15.58], [-3.75, 2.17, 17.14], [-1.88, 1.08, 20.22], [-3.75, 0.0, 21.77], [-3.75, 2.17, 23.33], [-1.84, 1.07, 26.43], [-3.77, 0.01, 27.93], [-3.74, 2.18, 29.46], [-3.76, 4.33, 7.82], [-5.64, 3.25, 9.37], [-5.63, -1.08, 10.92], [-3.75, 4.34, 14.03], [-5.63, 3.25, 15.58], [-5.63, -1.08, 17.14], [-3.75, 4.34, 20.22], [-5.63, 3.25, 21.77], [-5.63, -1.08, 23.33], [-3.72, 4.35, 26.39], [-5.6, 3.27, 27.95], [-5.6, -1.08, 29.5], [-7.51, -2.17, 7.82], [-0.0, 6.5, 9.37], [-0.0, 2.17, 10.92], [-7.51, -2.17, 14.03], [0.0, 0.0, 15.58], [-0.0, 2.17, 17.14], [-7.51, -2.17, 20.22], [0.0, 0.0, 21.77], [-0.0, 2.17, 23.33], [-7.51, -2.16, 26.43], [-9.35, 3.24, 27.97], [-9.38, -1.09, 29.59], [-0.0, 4.33, 7.82], [-1.88, 3.25, 9.37], [-1.88, 5.42, 10.92], [-0.0, 4.34, 14.03], [-1.88, 3.25, 15.58], [-1.88, 5.42, 17.14], [-0.0, 4.34, 20.22], [-1.88, 3.25, 21.77], [-1.88, 5.42, 23.33], [-9.37, 1.09, 26.44], [-1.89, 3.24, 27.95], [-1.87, 5.42, 29.57], [-8.55, 0.67, 52.66], [-2.01, 5.55, 52.05], [-6.45, 3.92, 51.89], [-3.1, 3.92, 51.61], [-9.33, 2.3, 51.77], [-4.72, -0.96, 51.55], [-7.45, -0.96, 50.59], [-0.47, 3.92, 50.16], [-3.34, 3.92, 49.64], [-8.04, -2.58, 49.23], [-4.76, -0.96, 49.27], [-1.61, 5.55, 48.88], [-5.97, 3.92, 48.6], [-8.53, -0.96, 48.06], [-3.88, -0.96, 47.38], [-1.34, 3.91, 46.9], [-6.38, -0.95, 46.68], [-0.06, 5.53, 46.23], [-3.35, 3.92, 46.2], [-8.04, -2.58, 45.85], [-5.23, 3.91, 45.26], [-2.91, -0.96, 44.75], [-0.11, 5.54, 44.16], [-4.8, -0.97, 43.81], [-8.08, -2.58, 43.78], [-1.77, 3.91, 43.33], [-6.81, -0.96, 43.11], [-4.26, 3.91, 42.63], [-8.95, 0.66, 41.88], [-2.11, 5.55, 41.4], [-6.46, 3.91, 41.18], [-3.39, 3.92, 40.73], [-0.1, 5.54, 40.7], [-4.8, -0.97, 40.35], [-7.6, -0.95, 39.76], [-0.54, 3.91, 39.25], [-3.34, 3.92, 38.66], [-8.04, -2.58, 38.31], [-4.76, -0.97, 38.28], [-1.69, 5.55, 37.83], [-6.03, 3.91, 37.61], [-8.58, -0.96, 37.13], [-3.81, -0.96, 36.47], [-1.29, 3.92, 35.94], [-6.36, -0.96, 35.63], [-0.11, 5.55, 35.21], [-3.33, 3.92, 35.29], [-8.08, -2.58, 34.86], [-5.17, 3.93, 34.42], [-2.76, 5.55, 33.91], [-0.07, 5.55, 32.99], [-4.7, -0.96, 32.82], [-7.9, -2.58, 32.89], [-1.82, 3.93, 32.49], [-6.77, -0.95, 32.55], [-3.97, 3.92, 31.9], [-8.55, -2.58, 52.66], [-2.01, 2.3, 52.05], [-6.45, 0.67, 51.89], [-3.1, 0.67, 51.61], [-9.33, -0.95, 51.77], [-4.72, 2.3, 51.55], [-7.45, 2.3, 50.59], [-0.47, 0.67, 50.16], [-3.34, 0.67, 49.64], [-8.04, 0.67, 49.23], [-4.76, 2.29, 49.27], [-1.61, 2.3, 48.88], [-5.97, 0.67, 48.6], [-8.53, 2.3, 48.06], [-3.88, 2.3, 47.38], [-1.34, 0.66, 46.9], [-6.38, 2.3, 46.68], [-0.06, 2.28, 46.23], [-3.35, 0.67, 46.2], [-8.04, 0.67, 45.85], [-5.23, 0.66, 45.26], [-2.91, 2.3, 44.75], [-0.11, 2.28, 44.16], [-4.8, 2.29, 43.81], [-8.08, 0.67, 43.78], [-1.77, 0.66, 43.33], [-6.81, 2.3, 43.11], [-4.26, 0.66, 42.63], [-8.95, -2.59, 41.88], [-2.11, 2.3, 41.4], [-6.46, 0.66, 41.18], [-3.39, 0.67, 40.73], [-0.1, 2.28, 40.7], [-4.8, 2.28, 40.35], [-7.6, 2.3, 39.76], [-0.54, 0.66, 39.25], [-3.34, 0.67, 38.66], [-8.04, 0.67, 38.31], [-4.76, 2.28, 38.28], [-1.69, 2.3, 37.83], [-6.03, 0.66, 37.61], [-8.58, 2.3, 37.13], [-3.81, 2.29, 36.47], [-1.29, 0.67, 35.94], [-6.36, 2.29, 35.62], [-0.11, 2.29, 35.21], [-3.34, 0.66, 35.29], [-8.08, 0.67, 34.86], [-5.17, 0.66, 34.43], [-2.77, 2.29, 33.91], [-0.09, 2.3, 33.03], [-4.68, 2.3, 32.84], [-7.9, 0.68, 32.89], [-1.83, 0.66, 32.49], [-6.74, 2.3, 32.63], [-3.98, 0.67, 31.91]], "relaxed_positions_A": [[-5.63, 1.08, 7.82], [-7.51, -0.01, 9.37], [-7.51, 2.17, 10.92], [-5.63, 1.08, 14.03], [-7.51, 0.0, 15.58], [-7.51, 2.17, 17.14], [-5.63, 1.08, 20.22], [-7.51, 0.0, 21.77], [-7.51, 2.17, 23.33], [-5.65, 1.09, 26.38], [-7.49, 0.0, 27.96], [-7.51, 2.18, 29.5], [-1.88, 1.08, 7.82], [-3.76, -0.01, 9.37], [-3.76, 2.17, 10.92], [-1.88, 1.08, 14.03], [-3.75, 0.0, 15.58], [-3.75, 2.17, 17.14], [-1.88, 1.08, 20.22], [-3.75, 0.0, 21.77], [-3.75, 2.17, 23.33], [-1.86, 1.07, 26.39], [-3.78, 0.02, 27.94], [-3.76, 2.19, 29.45], [-3.76, 4.33, 7.82], [-5.64, 3.25, 9.37], [-5.63, -1.08, 10.92], [-3.75, 4.34, 14.03], [-5.63, 3.25, 15.58], [-5.63, -1.08, 17.14], [-3.75, 4.34, 20.22], [-5.63, 3.25, 21.77], [-5.63, -1.08, 23.33], [-3.74, 4.36, 26.36], [-5.62, 3.27, 27.93], [-5.62, -1.08, 29.48], [-7.51, -2.17, 7.82], [-0.0, 6.5, 9.37], [-0.0, 2.17, 10.92], [-7.51, -2.17, 14.03], [0.0, 0.0, 15.58], [0.0, 2.17, 17.14], [-7.51, -2.17, 20.22], [0.0, 0.0, 21.77], [0.0, 2.17, 23.33], [-7.53, -2.16, 26.39], [-9.38, 3.24, 27.94], [-9.4, -1.08, 29.53], [-0.0, 4.33, 7.82], [-1.88, 3.25, 9.37], [-1.88, 5.42, 10.92], [0.0, 4.34, 14.03], [-1.88, 3.25, 15.58], [-1.88, 5.42, 17.14], [0.0, 4.34, 20.22], [-1.88, 3.25, 21.77], [-1.88, 5.42, 23.33], [-9.39, 1.08, 26.4], [-1.91, 3.24, 27.92], [-1.89, 5.42, 29.52], [-8.55, 0.67, 52.73], [-2.02, 5.55, 52.11], [-6.46, 3.92, 51.96], [-3.11, 3.93, 51.67], [-9.33, 2.3, 51.84], [-4.72, -0.95, 51.61], [-7.46, -0.95, 50.65], [-0.47, 3.92, 50.22], [-3.34, 3.92, 49.71], [-8.05, -2.58, 49.29], [-4.76, -0.96, 49.34], [-1.62, 5.55, 48.94], [-5.97, 3.92, 48.66], [-8.53, -0.95, 48.12], [-3.89, -0.95, 47.44], [-1.34, 3.91, 46.96], [-6.39, -0.95, 46.74], [-0.07, 5.53, 46.29], [-3.35, 3.93, 46.27], [-8.04, -2.58, 45.91], [-5.24, 3.91, 45.32], [-2.91, -0.95, 44.81], [-0.11, 5.54, 44.22], [-4.8, -0.96, 43.87], [-8.08, -2.58, 43.84], [-1.77, 3.91, 43.4], [-6.81, -0.95, 43.18], [-4.27, 3.91, 42.69], [-8.96, 0.66, 41.94], [-2.12, 5.55, 41.46], [-6.46, 3.91, 41.24], [-3.39, 3.93, 40.79], [-0.11, 5.54, 40.77], [-4.81, -0.97, 40.41], [-7.61, -0.95, 39.82], [-0.55, 3.91, 39.31], [-3.35, 3.93, 38.72], [-8.04, -2.58, 38.37], [-4.76, -0.97, 38.34], [-1.69, 5.55, 37.9], [-6.04, 3.91, 37.68], [-8.58, -0.95, 37.19], [-3.83, -0.96, 36.51], [-1.29, 3.92, 35.96], [-6.34, -0.95, 35.72], [-0.07, 5.55, 35.3], [-3.35, 3.92, 35.35], [-8.05, -2.58, 34.92], [-5.17, 3.93, 34.43], [-2.79, 5.55, 33.95], [-0.06, 5.55, 33.04], [-4.7, -0.96, 32.86], [-7.88, -2.58, 32.95], [-1.81, 3.93, 32.61], [-6.76, -0.95, 32.54], [-3.95, 3.92, 31.91], [-8.55, -2.58, 52.73], [-2.02, 2.3, 52.11], [-6.46, 0.67, 51.96], [-3.11, 0.67, 51.67], [-9.33, -0.95, 51.84], [-4.72, 2.3, 51.61], [-7.46, 2.3, 50.65], [-0.47, 0.67, 50.22], [-3.34, 0.67, 49.71], [-8.05, 0.67, 49.29], [-4.76, 2.3, 49.34], [-1.62, 2.3, 48.94], [-5.97, 0.67, 48.66], [-8.53, 2.3, 48.12], [-3.89, 2.3, 47.44], [-1.34, 0.66, 46.96], [-6.39, 2.3, 46.74], [-0.07, 2.28, 46.29], [-3.35, 0.67, 46.27], [-8.04, 0.67, 45.91], [-5.24, 0.66, 45.32], [-2.91, 2.3, 44.81], [-0.11, 2.28, 44.22], [-4.8, 2.29, 43.87], [-8.08, 0.67, 43.84], [-1.77, 0.66, 43.4], [-6.81, 2.3, 43.18], [-4.27, 0.66, 42.69], [-8.96, -2.59, 41.94], [-2.12, 2.3, 41.46], [-6.46, 0.66, 41.24], [-3.39, 0.67, 40.79], [-0.11, 2.29, 40.77], [-4.81, 2.28, 40.41], [-7.61, 2.3, 39.82], [-0.55, 0.66, 39.31], [-3.35, 0.67, 38.72], [-8.04, 0.67, 38.37], [-4.76, 2.28, 38.34], [-1.69, 2.3, 37.9], [-6.04, 0.66, 37.68], [-8.58, 2.3, 37.19], [-3.83, 2.3, 36.5], [-1.29, 0.67, 35.96], [-6.34, 2.3, 35.71], [-0.08, 2.3, 35.29], [-3.35, 0.67, 35.34], [-8.04, 0.67, 34.92], [-5.18, 0.66, 34.43], [-2.79, 2.29, 33.96], [-0.07, 2.3, 33.08], [-4.69, 2.3, 32.88], [-7.88, 0.67, 32.95], [-1.81, 0.66, 32.61], [-6.74, 2.3, 32.59], [-3.94, 0.67, 31.91]], "largest_force_eV_per_A": 0.075}, "run_times": ["structure search with the learned potential PET-MAD and D3 (172 atoms): 267 s on 16 vCPUs (AMD EPYC).", "r²SCAN+rVV10 potentials and edges of a bulk crystal in our DFT code, 2 runs (3 to 28 atoms): 3 to 17 s each on 16 vCPUs (AMD EPYC, Intel Xeon).", "HSE06 band edges of a bulk crystal in our DFT code (3 atoms): 6 s on 16 vCPUs (AMD EPYC).", "HSE06 band edges of a bulk crystal in our DFT code (28 atoms): 17 s on 60 vCPUs (AMD EPYC).", "r²SCAN+rVV10 relaxation of a slab in our DFT code, 3 runs (60 to 172 atoms): 53 to 1,426 s each on 16 vCPUs (AMD EPYC).", "r²SCAN+rVV10 single point of a slab in our DFT code, 3 runs (60 to 172 atoms): 50 to 403 s each on 16 vCPUs (AMD EPYC)."]}